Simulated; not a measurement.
{"material": "I4₁/amd In₂S₃(001) on Pm-3m SrTiO₃(100)", "family": "junctions of semiconductors and insulators", "design": {"substrate": "SrTiO3", "film": "In2S3", "fit": 1}, "method": "One abrupt interface between two stoichiometric slabs in vacuum, at 0 K, with the film strained to the substrate. Indices are on the axes of each space group's standard setting. Each crystal was relaxed beforehand in r²SCAN+rVV10 in VASP. The learned potential PET-MAD ranked its faces and endings, and with D3 chose the arrangement, and but for magnetic metals and some other magnets set the film's thinning and inner displacements and each slab's far face, which DFT holds as they are. r²SCAN+rVV10 in our DFT code (PAW, 480 eV, dipole correction) relaxed up to 6 Å on each side of the interface, and the same atoms of each slab alone, for up to three pairs of endings. The values are those of the pair with the highest work of separation less the cost of its two cuts, which is the potential's less what the bare slabs gain in DFT. Band edges are those of the unstrained bulk crystals in HSE06, plus any spin–orbit shift from r²SCAN in VASP, lined up by the atoms' potentials in each slab's middle, and followed to the interface along any field there.", "check_against_measurements": {"summary": "The valence offsets were compared with published measurements on 103 pairs, whatever face was measured, and the conduction offsets on 40, many of them derived from measured gaps. They were 0.91 and 0.93 eV off (root mean square). Half of the valence offsets were within 0.38 eV, but 19 missed by over 1 eV, and the worst by 3.9 eV. Sorted afterwards, those with a face that is said to be made neutral by a partly filled plane, or with a warning of a field, did no better than predicting no change, and those with a gap of over 6 eV were about 1.2 eV off. The work and the dipole are unchecked. About a fifth of the library was added after this comparison: most of its magnets, ordered alloys and semimetals, every crystal of over 24 atoms, and those with Pr, Nd or a noble gas.", "properties": {"valence offset": {"bar": "missed, with a mean error in a change of 0.92 eV, against a bar of 0.35 and 1.76 for predicting no change", "least_change_taken_as_resolved": "0.95 eV"}, "conduction offset": {"bar": "missed, with a mean error in a change of 0.70 eV, against a bar of 0.35 and 1.42 for predicting no change", "least_change_taken_as_resolved": "0.95 eV"}}}, "known_limit": "Our DFT code often warns that a k-mesh, which is shifted off Γ, lacks the crystal's symmetry. For 107 bulk crystals with that warning, the HSE06 gaps were within 0.1 eV of VASP's. Its effect on the slabs is untested.", "warnings": ["Only those faces of In₂S₃ that have small cells were tried, so it may have one of lower energy.", "Nothing tests how far the two crystals would react in time, or whether this interface could be grown. Other faces, endings or oxygen contents can give very different values."], "substrate": {"formula": "SrTiO3", "space_group": "Pm-3m", "lattice_lengths_A": [3.902, 3.902, 3.902], "face": "(100)", "cells_in_the_ending": 1, "outer_planes_before_relaxing": "SrO, TiO₂ at 2.0 Å", "on_the_relaxed_bare_face": "each element's outermost atom lies at a depth of 0.0 Å for O, 0.2 Å for Sr and 1.9 Å for Ti", "hse06_gap_eV": 3.34, "r2scan_rvv10_gap_without_spin_orbit_coupling_eV": 2.27, "spin_orbit_coupling_included": true, "bare_ionisation_energy_eV": 4.6, "bare_electron_affinity_eV": 1.26}, "film": {"formula": "In2S3", "space_group": "I4_1/amd", "lattice_lengths_A": [7.643, 7.643, 32.488], "face": "(001)", "cells_in_the_ending": 1, "outer_planes_before_relaxing": "In₂S₄, In at 1.3 Å, In₂S₄ at 2.8 Å", "on_the_relaxed_bare_face": "each element's outermost atom lies at a depth of 0.0 Å for S and 0.5 Å for In", "note": "The lattice lengths are the unstrained crystal's, and the bare levels the strained film's.", "hse06_gap_eV": 1.93, "r2scan_rvv10_gap_without_spin_orbit_coupling_eV": 1.45, "spin_orbit_coupling_included": true, "bare_ionisation_energy_eV": 6.71, "bare_electron_affinity_eV": 4.77}, "fit": "1 cell of In₂S₃(001) on 4 of SrTiO₃(100), with [100] along [010], in 60.9 Å² and 160 atoms; the film is strained by +2.1% and +2.1% in the plane and −2.7% along its normal", "values": {"valence_offset_eV": 0.85, "conduction_offset_eV": -0.55, "work_of_separation_J_per_m2": 1.03, "shortest_distance_across_A": 2.22, "interface_dipole_eV": 2.96, "alignment": "straddling (type I), with the lower conduction edge in In₂S₃ and the higher valence edge in In₂S₃"}, "standard_errors": {}, "definitions": {"valence_offset_eV": "The film's valence edge less the substrate's.", "conduction_offset_eV": "The film's conduction edge less the substrate's.", "work_of_separation_J_per_m2": "The energy to part the interface into two relaxed slabs, with the film still strained.", "shortest_distance_across_A": "The shortest distance between an atom of the substrate and one of the film.", "interface_dipole_eV": "How far joining raises the film's levels against the substrate's, from where a common vacuum level puts them."}, "search": ["the learned potential PET-MAD, with D3's dispersion, relaxed 32 placings of 2 pairs of endings, and has a work of separation of 1.02 J/m² for this one", "SrTiO₃ ends, before relaxing and in one cell of its face, in SrO, TiO₂ at 2.0 Å", "In₂S₃ ends, before relaxing and in one cell of its face, in In₂S₄, In at 1.3 Å, In₂S₄ at 2.8 Å"], "other_endings": ["in the same DFT with SrTiO₃ ending in TiO₂, SrO at 2.0 Å, which ranks 0.07 J/m² behind: valence offset +1.10 eV, conduction offset −0.30 eV, dipole +0.68 eV and work of separation 0.95 J/m², with a bare ionisation energy of 7.14 eV for SrTiO₃ and In–O nearest across (its joined cell's furthest atom, of In, moved 0.89 Å)"], "bonding": "shortest distance across 2.22 Å (In–O, the film's atom first); contacts within 1.17 times their covalent radii and 0.7 Å of both atoms' shortest: In–O 3.3 per nm² at 2.22 Å, S–Sr 6.6 per nm² at 2.87 Å", "structure": {"cell_A": [[7.804, 0.0, 0.0], [0.0, 7.804, 0.0], [0.0, 0.0, 56.0]], "symbols": "Ti O O Sr O Ti O O Sr O Ti O O Sr O Ti O O Sr O Ti O O Sr O Ti O O Sr O Ti O O Sr O Ti O O Sr O Ti O O Sr O Ti O O Sr O Ti O O Sr O Ti O O Sr O Ti O O Sr O Ti O O Sr O Ti O O Sr O Ti O O Sr O Ti O O Sr O Ti O O Sr O Ti O O Sr O Ti O O Sr O S S In In S S In S S In In S S In S S In In S S S S In In S S In S S In In S S In S S In In S S S S In In S S In S S In In S S In S S In In S S", "substrate_atoms": 100, "positions_from_the_learned_potential_A": [[1.89, 1.9, 7.38], [0.05, 1.98, 7.3], [1.99, 0.03, 7.29], [7.77, 7.79, 9.12], [1.97, 1.96, 9.22], [1.91, 1.95, 11.19], [0.02, 1.95, 11.17], [1.98, 0.0, 11.17], [0.0, 0.0, 13.11], [1.95, 1.95, 13.11], [1.95, 1.95, 15.06], [0.0, 1.95, 15.06], [1.95, 0.0, 15.06], [0.0, 0.0, 17.02], [1.95, 1.95, 17.02], [1.95, 1.95, 18.97], [0.0, 1.95, 18.97], [1.95, 0.0, 18.97], [7.8, 7.78, 20.88], [1.95, 1.95, 20.94], [1.95, 1.96, 22.9], [0.0, 1.95, 22.94], [1.95, 0.02, 22.85], [7.8, 7.74, 24.62], [1.97, 1.96, 24.98], [1.89, 5.81, 7.38], [0.05, 5.88, 7.3], [1.99, 3.94, 7.29], [7.77, 3.89, 9.12], [1.97, 5.86, 9.22], [1.91, 5.85, 11.19], [0.02, 5.85, 11.17], [1.98, 3.9, 11.17], [0.0, 3.9, 13.11], [1.95, 5.85, 13.11], [1.95, 5.85, 15.06], [0.0, 5.85, 15.06], [1.95, 3.9, 15.06], [0.0, 3.9, 17.02], [1.95, 5.85, 17.02], [1.95, 5.85, 18.97], [0.0, 5.85, 18.97], [1.95, 3.9, 18.97], [0.0, 3.92, 20.88], [1.96, 5.85, 20.87], [1.95, 5.86, 22.9], [0.0, 5.85, 22.77], [1.96, 3.88, 22.85], [7.8, 3.96, 24.61], [1.94, 5.85, 24.72], [5.79, 1.9, 7.38], [3.95, 1.98, 7.3], [5.89, 0.03, 7.29], [3.87, 7.79, 9.12], [5.87, 1.96, 9.22], [5.81, 1.95, 11.19], [3.92, 1.95, 11.17], [5.88, 0.0, 11.17], [3.9, 0.0, 13.11], [5.85, 1.95, 13.11], [5.85, 1.95, 15.06], [3.9, 1.95, 15.06], [5.85, 0.0, 15.06], [3.9, 0.0, 17.02], [5.85, 1.95, 17.02], [5.85, 1.95, 18.97], [3.9, 1.95, 18.97], [5.85, 0.0, 18.97], [3.9, 7.78, 20.88], [5.86, 1.95, 20.94], [5.85, 1.95, 22.9], [3.9, 1.95, 22.93], [5.85, 0.02, 22.85], [3.9, 7.74, 24.64], [5.84, 1.95, 24.98], [5.79, 5.81, 7.38], [3.95, 5.88, 7.3], [5.89, 3.94, 7.29], [3.87, 3.89, 9.12], [5.87, 5.86, 9.22], [5.81, 5.85, 11.19], [3.92, 5.85, 11.17], [5.88, 3.9, 11.17], [3.9, 3.9, 13.11], [5.85, 5.85, 13.11], [5.85, 5.85, 15.06], [3.9, 5.85, 15.06], [5.85, 3.9, 15.06], [3.9, 3.9, 17.02], [5.85, 5.85, 17.02], [5.85, 5.85, 18.97], [3.9, 5.85, 18.97], [5.85, 3.9, 18.97], [3.9, 3.93, 20.89], [5.85, 5.85, 20.87], [5.85, 5.86, 22.9], [3.9, 5.85, 22.79], [5.85, 3.88, 22.85], [3.9, 3.97, 24.64], [5.87, 5.86, 24.71], [3.91, 3.67, 48.71], [3.9, 0.25, 48.71], [5.85, 1.96, 48.2], [1.96, 1.96, 48.19], [0.0, 0.21, 48.37], [0.0, 3.7, 48.37], [3.91, 5.86, 47.45], [6.0, 1.96, 45.69], [1.82, 1.96, 45.69], [0.0, 7.73, 45.86], [0.01, 3.99, 45.86], [1.91, 5.86, 45.88], [5.91, 5.86, 45.88], [3.91, 1.96, 44.4], [0.01, 7.7, 43.32], [0.01, 4.02, 43.32], [1.8, 5.86, 43.22], [6.02, 5.86, 43.22], [3.91, 4.1, 43.13], [3.91, 7.62, 43.13], [2.15, 5.86, 40.64], [5.67, 5.86, 40.64], [3.9, 3.74, 40.55], [3.92, 0.17, 40.55], [5.75, 1.96, 40.45], [2.07, 1.95, 40.45], [0.01, 5.86, 39.37], [3.9, 3.83, 37.93], [3.91, 0.09, 37.93], [5.86, 1.95, 37.93], [1.96, 1.96, 37.93], [0.01, 0.09, 37.94], [0.0, 3.83, 37.94], [3.91, 5.86, 36.5], [5.97, 1.96, 35.42], [1.85, 1.96, 35.41], [0.01, 0.17, 35.32], [0.0, 3.74, 35.31], [1.77, 5.86, 35.22], [6.05, 5.86, 35.22], [0.0, 7.62, 32.73], [0.01, 4.1, 32.74], [2.12, 5.86, 32.64], [5.69, 5.86, 32.64], [3.91, 4.02, 32.54], [3.91, 7.7, 32.54], [0.01, 1.96, 31.43], [2.09, 5.86, 30.0], [5.72, 5.86, 30.0], [3.91, 3.85, 30.06], [3.91, 0.06, 30.06], [5.76, 1.96, 29.98], [2.06, 1.96, 29.98], [0.0, 5.86, 28.66], [3.91, 3.75, 27.5], [3.9, 0.17, 27.5], [5.79, 1.96, 27.23], [2.02, 1.96, 27.23], [0.0, 0.24, 27.47], [0.0, 3.67, 27.47]], "relaxed_positions_A": [[1.89, 1.9, 7.38], [0.05, 1.98, 7.3], [1.99, 0.03, 7.29], [7.77, 7.79, 9.12], [1.97, 1.96, 9.22], [1.91, 1.95, 11.19], [0.02, 1.95, 11.17], [1.98, 0.0, 11.17], [0.0, 0.0, 13.11], [1.95, 1.95, 13.11], [1.95, 1.95, 15.06], [0.0, 1.95, 15.06], [1.95, 0.0, 15.06], [0.0, 0.0, 17.02], [1.95, 1.95, 17.02], [1.95, 1.95, 18.97], [0.0, 1.95, 18.97], [1.95, 0.0, 18.97], [7.8, 7.78, 20.88], [1.95, 1.95, 20.95], [1.95, 1.95, 22.88], [0.0, 1.95, 22.94], [1.95, 0.02, 22.86], [7.8, 7.75, 24.62], [1.97, 1.95, 25.0], [1.89, 5.81, 7.38], [0.05, 5.88, 7.3], [1.99, 3.94, 7.29], [7.77, 3.89, 9.12], [1.97, 5.86, 9.22], [1.91, 5.85, 11.19], [0.02, 5.85, 11.17], [1.98, 3.9, 11.17], [0.0, 3.9, 13.11], [1.95, 5.85, 13.11], [1.95, 5.85, 15.06], [0.0, 5.85, 15.06], [1.95, 3.9, 15.06], [0.0, 3.9, 17.02], [1.95, 5.85, 17.02], [1.95, 5.85, 18.97], [0.0, 5.85, 18.97], [1.95, 3.9, 18.97], [0.0, 3.93, 20.88], [1.96, 5.85, 20.88], [1.95, 5.86, 22.9], [0.0, 5.85, 22.78], [1.96, 3.88, 22.86], [7.8, 3.96, 24.62], [1.94, 5.85, 24.73], [5.79, 1.9, 7.38], [3.95, 1.98, 7.3], [5.89, 0.03, 7.29], [3.87, 7.79, 9.12], [5.87, 1.96, 9.22], [5.81, 1.95, 11.19], [3.92, 1.95, 11.17], [5.88, 0.0, 11.17], [3.9, 0.0, 13.11], [5.85, 1.95, 13.11], [5.85, 1.95, 15.06], [3.9, 1.95, 15.06], [5.85, 0.0, 15.06], [3.9, 0.0, 17.02], [5.85, 1.95, 17.02], [5.85, 1.95, 18.97], [3.9, 1.95, 18.97], [5.85, 0.0, 18.97], [3.9, 7.77, 20.88], [5.85, 1.95, 20.95], [5.85, 1.95, 22.88], [3.9, 1.95, 22.94], [5.85, 0.02, 22.86], [3.9, 7.74, 24.64], [5.84, 1.95, 25.0], [5.79, 5.81, 7.38], [3.95, 5.88, 7.3], [5.89, 3.94, 7.29], [3.87, 3.89, 9.12], [5.87, 5.86, 9.22], [5.81, 5.85, 11.19], [3.92, 5.85, 11.17], [5.88, 3.9, 11.17], [3.9, 3.9, 13.11], [5.85, 5.85, 13.11], [5.85, 5.85, 15.06], [3.9, 5.85, 15.06], [5.85, 3.9, 15.06], [3.9, 3.9, 17.02], [5.85, 5.85, 17.02], [5.85, 5.85, 18.97], [3.9, 5.85, 18.97], [5.85, 3.9, 18.97], [3.9, 3.93, 20.88], [5.85, 5.85, 20.88], [5.85, 5.85, 22.9], [3.9, 5.85, 22.8], [5.85, 3.88, 22.86], [3.9, 3.97, 24.64], [5.87, 5.85, 24.73], [3.9, 3.67, 48.73], [3.9, 0.24, 48.74], [5.85, 1.95, 48.22], [1.96, 1.96, 48.22], [0.0, 0.21, 48.39], [-0.0, 3.7, 48.39], [3.91, 5.86, 47.48], [6.0, 1.95, 45.71], [1.82, 1.95, 45.71], [0.0, 7.73, 45.88], [0.0, 3.98, 45.88], [1.9, 5.86, 45.91], [5.91, 5.86, 45.91], [3.91, 1.96, 44.43], [0.01, 7.7, 43.35], [0.0, 4.01, 43.35], [1.79, 5.86, 43.25], [6.02, 5.85, 43.25], [3.91, 4.1, 43.15], [3.9, 7.62, 43.16], [2.15, 5.85, 40.67], [5.66, 5.86, 40.66], [3.9, 3.74, 40.57], [3.91, 0.16, 40.57], [5.75, 1.95, 40.48], [2.07, 1.95, 40.48], [0.01, 5.86, 39.39], [3.9, 3.82, 37.95], [3.91, 0.09, 37.96], [5.86, 1.95, 37.96], [1.95, 1.96, 37.96], [0.01, 0.08, 37.96], [-0.0, 3.82, 37.96], [3.91, 5.86, 36.52], [5.97, 1.95, 35.44], [1.85, 1.96, 35.44], [0.01, 0.17, 35.34], [0.0, 3.74, 35.34], [1.76, 5.86, 35.25], [6.05, 5.86, 35.25], [-0.0, 7.61, 32.76], [0.01, 4.1, 32.76], [2.12, 5.86, 32.67], [5.69, 5.86, 32.67], [3.9, 4.02, 32.57], [3.91, 7.7, 32.57], [0.0, 1.96, 31.44], [2.09, 5.86, 30.02], [5.72, 5.86, 30.02], [3.9, 3.86, 30.07], [3.9, 0.05, 30.07], [5.75, 1.96, 29.99], [2.05, 1.95, 29.99], [0.0, 5.86, 28.67], [3.91, 3.75, 27.51], [3.9, 0.16, 27.51], [5.79, 1.95, 27.22], [2.02, 1.96, 27.23], [0.0, 0.24, 27.48], [0.0, 3.67, 27.48]], "largest_force_eV_per_A": 0.028}, "run_times": ["structure search with the learned potential PET-MAD and D3 (160 atoms): 441 s on 16 vCPUs (AMD EPYC).", "r²SCAN+rVV10 potentials and edges of a bulk crystal in our DFT code, 2 runs (5 to 40 atoms): 4 to 16 s each on 16 vCPUs (AMD EPYC).", "HSE06 band edges of a bulk crystal in our DFT code (5 atoms): 5 s on 16 vCPUs (Intel Xeon).", "HSE06 band edges of a bulk crystal in our DFT code (40 atoms): 16 s on 60 vCPUs (AMD EPYC).", "r²SCAN+rVV10 relaxation of a slab in our DFT code, 5 runs (60 to 160 atoms): 39 to 388 s each on 16 vCPUs (AMD EPYC).", "r²SCAN+rVV10 single point of a slab in our DFT code, 5 runs (60 to 160 atoms): 44 to 425 s each on 16 vCPUs (AMD EPYC)."]}